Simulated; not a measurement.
{"property": "local vibrational modes of a defect", "host": "wurtzite GaN", "formula": "GaN", "defect": "Zn on a site of Ga paired with an interstitial Be", "symbol": "Zn_Ga–Be_i", "charge": "+1", "space_group_of_the_host": "P6_3mc", "series": ["Local modes of an interstitial Be paired with another defect, in wurtzite GaN", "Local modes of Zn_Ga–Be_i in wurtzite GaN, by charge", "Local modes of Zn_Ga–Be_i(+1) across hosts"], "method": "Every value is calculated by DFT, and not measured, in the plane-wave PAW program VASP 6.6.1, and is in the meta-GGA r²SCAN unless it's under another method's name. The cell has 72 sites, on the lattice of r²SCAN in our DFT code, with one mean-value k-point, a cutoff of 500 eV and the PAW files Be, Ga_d_GW, N_GW_new and Zn_GW. Its charge has a uniform background, and its forces no correction for that. Each run began with a rough one in PBEsol, from neutral atoms, whose mismatch in charge can set off a BRMIX warning there. The form and spin that it starts from were the lowest at this charge in HSE06, in a search of many sites, shapes and spins in our DFT code, on an earlier build, in which this charge is stable for some Fermi levels. That leaves out states whose carrier spreads into the host's bands. Such a search misses a lower form in about 4% of cases. r²SCAN relaxed that start, and moved the light atom (Be#1) by ±0.02 Å along three axes. The other force constants began as the perfect supercell's in r²SCAN, with guessed springs for new bonds. Those that a local mode needs were then calculated, by further moves along it, until at least 95% of it lay along calculated moves. That analysis is by our own code. To compare methods, the screened hybrid HSE06 and the GGAs PBEsol and RPBE were each set to relax the defect in that cell, and to move it there along the highest of those modes, up to three (only the highest of a degenerate set), allowing for a small change in their shape. All keep that one lattice. Each method's own would change its values. There is no dispersion term, spin–orbit coupling, temperature or zero-point expansion of the lattice.", "lab_check": "For modes of heavier atoms, r²SCAN passed a check against 45 measured lines in semiconductors, with none in an oxide. It found no mode for one. Its harmonic values of the rest were 2.0% off on average and 9% at worst, and its changes between defects in one host were 8% off, with the right sign in 269 of the 270 that were over 3%. HSE06 was about 2% off, and PBEsol and RPBE 3 to 4% too low. Over both H and heavier atoms, 45 isotope shifts were 4.6% off. Most of the measured lines were read in abstracts, reviews and tables, and no mode in a gap of the host's bands was among them.", "known_error": "In 95 defects in oxides, nitrides and other crystals with wide gaps, a cell of about twice this size changed local modes by 0.5% on average and 2.6% at most, but for one that relaxed otherwise. A 2×2×2 k-mesh changed those of about 120 defects by 0.2% on average and 3% at most. Harder PAW files at 950 eV changed 115 defects' modes by 0.5% on average and 7% at most. Moving every atom changed three defects' by at most 0.2%. A mode near a band's edge can count as local in one cell and not in another, and one can be missed if it's weakly localised, above all in a gap, or if it lies mostly on a displaced neighbour. Under 1,000 cm⁻¹ HSE06's values, which come from its forces, are now and then rough. ", "definitions": "A local mode here lies outside the perfect crystal's phonon bands (over 1% above their top, or in a gap and 2.5% clear of them), and has at least 30% of its kinetic energy on the light atoms and their neighbours. The defect's other atoms may have modes of their own, which are given apart, and only where they were calculated and lie over 2% above the bands. The point group is that of the atoms within about 3 Å of the defect, to 0.05 Å. Modes that it makes degenerate are given as one, at their mean, since the cell's shape and its k-points can split them, and can lower the point group too. Wavenumbers are harmonic unless they're called anharmonic, and are for each element's commonest isotope. Whether a mode shows in infrared absorption or Raman scattering isn't calculated. A light atom's force constants and own wavenumbers are with every other atom held, along its three principal axes, and aren't lines of a spectrum. Its quartiles are those of the wavenumbers among which its kinetic energy along that axis is shared once all atoms move. Inside the host's bands these are rough, since they rest mostly on the perfect crystal's force constants, and are no sharp lines. A small v is a vacancy.", "structure_in_r²SCAN": {"shape": "One Be lies between the sites, with 3 N at 1.65 to 1.75 Å, 1 Zn at 2.23 Å and 3 Ga at 2.27 to 2.61 Å. One Zn lies 0.32 Å from a 4-fold site of Ga, with 4 N at 1.91 to 2.16 Å and 1 Be at 2.23 Å. Those two atoms are 2.23 Å apart.", "point_group": "Cs", "atoms_Å": {"Be#1": "0.000 0.000 0.000", "N#2": "-1.355 -0.938 0.113", "N#3": "0.138 1.645 0.114", "N#4": "1.510 -0.870 0.138", "Zn#5": "-1.739 1.008 0.959", "Ga#6": "0.080 -2.084 0.889", "Ga#7": "1.846 0.979 0.889", "Ga#8": "-1.526 -0.982 -1.881", "N#9": "-1.514 0.880 2.876"}, "largest_force_left_eV/Å": 0.008}, "electrons_in_r²SCAN": {"net_spin_μB": 0, "least_gap_within_one_spin_at_the_k_point_eV": 3.5, "energies_of_other_net_spins_above_it_unrelaxed_eV": {"2 μB": 3.46}}, "top_of_the_host's_phonon_bands_in_r²SCAN": "742 cm⁻¹, from the force constants of a perfect cell of 156 sites. Those lack the long-range field of the longest longitudinal optical waves, which may lie higher, or in a gap. Without that field a gap among the optical bands can also close, and a mode in it then isn't listed.", "local_modes": [{"r²SCAN_wavenumber_cm⁻¹": 889, "degeneracy": 1, "lies": "20% above the host's phonon bands", "shares_of_its_kinetic_energy": {"Be#1": 0.68, "N#2": 0.13, "N#3": 0.12}, "moves_for_a_longest_of_1": {"Be#1": "0.51 0.86 0.00", "N#2": "-0.29 -0.19 0.03", "N#3": "-0.02 -0.34 -0.03"}, "changes_of_bonds_with_those_moves": {"Be#1–N#2": 1.26, "Be#1–N#3": -1.24, "Be#1–Ga#6": 0.81, "Be#1–Ga#7": -0.81, "Be#1–Ga#8": 0.63}, "direction_of_Be#1's_move": "90° from the c axis", "by_method_cm⁻¹": {"r²SCAN": 889, "HSE06": 896, "PBEsol": 876, "RPBE": 893}, "methods'_range_as_%_of_their_mean": 2.3}, {"r²SCAN_wavenumber_cm⁻¹": 782, "degeneracy": 1, "lies": "5% above the host's phonon bands, but so near them that the longest longitudinal optical waves, which the cell lacks, may reach it", "shares_of_its_kinetic_energy": {"Be#1": 0.36, "N#3": 0.2, "N#2": 0.2}, "moves_for_a_longest_of_1": {"Be#1": "-0.86 0.51 0.04", "N#2": "0.57 0.20 -0.03", "N#3": "0.11 -0.59 -0.03", "Ga#6": "-0.04 -0.04 0.01", "Ga#7": "0.01 0.05 0.01", "N#9": "0.03 -0.04 0.04"}, "changes_of_bonds_with_those_moves": {"Be#1–N#2": -1.0, "Be#1–N#3": -1.02, "Be#1–N#4": 1.02, "Be#1–Zn#5": -0.96, "Be#1–Ga#6": 0.52, "Be#1–Ga#7": 0.5, "Be#1–Ga#8": -0.28}, "direction_of_Be#1's_move": "88° from the c axis", "by_method_cm⁻¹": {"r²SCAN": 782, "HSE06": 792, "PBEsol": 767, "RPBE": 780}, "methods'_range_as_%_of_their_mean": 3.2}, {"r²SCAN_wavenumber_cm⁻¹": 515, "degeneracy": 1, "lies": "in the gap between the host's phonon bands, from 342 to 538 cm⁻¹", "shares_of_its_kinetic_energy": {"N#3": 0.26, "N#2": 0.25, "N#4": 0.13, "Be#1": 0.11, "N#9": 0.08}, "moves_for_a_longest_of_1": {"Be#1": "0.23 -0.13 -0.79", "N#2": "-0.13 0.77 0.59", "N#3": "-0.75 -0.27 0.61", "N#4": "0.28 -0.18 -0.63", "Zn#5": "0.01 -0.01 -0.06", "Ga#6": "0.01 -0.09 0.03", "Ga#7": "0.08 0.03 0.03", "Ga#8": "0.03 -0.02 -0.07", "N#9": "-0.15 0.08 0.52"}, "changes_of_bonds_with_those_moves": {"Be#1–N#2": -0.13, "Be#1–N#3": -0.12, "Be#1–Zn#5": 0.54, "Be#1–Ga#6": 0.27, "Be#1–Ga#7": 0.27, "Be#1–Ga#8": -0.44}, "by_method_cm⁻¹": {"r²SCAN": 515, "HSE06": 516, "PBEsol": 493, "RPBE": 501}, "methods'_range_as_%_of_their_mean": 4.6}, {"r²SCAN_wavenumber_cm⁻¹": 495, "degeneracy": 1, "lies": "in the gap between the host's phonon bands, from 342 to 538 cm⁻¹", "motion": "It's mostly a motion of other atoms, with under a tenth of its kinetic energy on Be#1.", "shares_of_its_kinetic_energy": {"N#2": 0.28, "N#3": 0.28, "N#4": 0.22, "Be#1": 0.09, "Ga#6": 0.02, "Ga#7": 0.02}, "moves_for_a_longest_of_1": {"Be#1": "0.35 0.60 -0.04", "N#2": "0.86 -0.19 -0.47", "N#3": "-0.60 0.66 0.44", "N#4": "0.41 0.78 0.00", "Ga#6": "-0.07 -0.09 0.06", "Ga#7": "-0.04 -0.10 -0.05", "Ga#8": "-0.04 0.02 0.03"}, "changes_of_bonds_with_those_moves": {"Be#1–Ga#6": 0.66, "Be#1–Ga#7": -0.62, "Be#1–Ga#8": 0.4}}, {"r²SCAN_wavenumber_cm⁻¹": 473, "degeneracy": 1, "lies": "in the gap between the host's phonon bands, from 342 to 538 cm⁻¹", "shares_of_its_kinetic_energy": {"Be#1": 0.47, "N#4": 0.19, "N#3": 0.07, "N#2": 0.07, "Ga#7": 0.03, "Ga#6": 0.03, "Ga#8": 0.02}, "moves_for_a_longest_of_1": {"Be#1": "0.13 -0.05 0.99", "N#2": "0.05 0.15 0.26", "N#3": "-0.13 -0.09 0.28", "N#4": "0.31 -0.17 0.37", "Zn#5": "0.04 -0.02 -0.03", "Ga#6": "0.00 0.08 -0.05", "Ga#7": "-0.07 -0.04 -0.05", "Ga#8": "-0.04 -0.04 -0.06", "N#9": "-0.02 0.01 0.08"}, "changes_of_bonds_with_those_moves": {"Be#1–N#3": -0.1, "Be#1–N#4": 0.17, "Be#1–Zn#5": -0.36, "Be#1–Ga#6": -0.53, "Be#1–Ga#7": -0.56, "Be#1–Ga#8": 0.84}, "direction_of_Be#1's_move": "8° from the c axis", "isotopes_in_r²SCAN": [{"change": "¹⁵N in place of ¹⁴N at N#4", "wavenumber_cm⁻¹": 470, "shift_cm⁻¹": -3.0}]}, {"r²SCAN_wavenumber_cm⁻¹": 454, "degeneracy": 1, "lies": "in the gap between the host's phonon bands, from 342 to 538 cm⁻¹", "motion": "It's mostly a motion of other atoms, with under a tenth of its kinetic energy on Be#1.", "shares_of_its_kinetic_energy": {"N#2": 0.38, "N#3": 0.37, "Be#1": 0.07, "Ga#7": 0.05, "Ga#6": 0.04}, "moves_for_a_longest_of_1": {"Be#1": "-0.30 -0.43 0.03", "N#2": "-0.17 -0.95 -0.26", "N#3": "-0.75 -0.57 0.30", "N#4": "-0.04 0.06 -0.01", "Ga#6": "-0.04 0.14 -0.03", "Ga#7": "0.15 0.04 0.03", "Ga#8": "0.02 0.05 0.07", "N#9": "-0.03 -0.04 0.01"}, "changes_of_bonds_with_those_moves": {"Be#1–N#2": 0.17, "Be#1–N#3": -0.16, "Be#1–Ga#6": -0.54, "Be#1–Ga#7": 0.57, "Be#1–Ga#8": -0.39}}, {"r²SCAN_wavenumber_cm⁻¹": 445, "degeneracy": 1, "lies": "in the gap between the host's phonon bands, from 342 to 538 cm⁻¹", "shares_of_its_kinetic_energy": {"N#4": 0.39, "Be#1": 0.2, "N#2": 0.13, "N#3": 0.12, "Zn#5": 0.04}, "moves_for_a_longest_of_1": {"Be#1": "0.61 -0.37 -0.53", "N#2": "0.51 -0.12 -0.25", "N#3": "0.26 -0.43 -0.22", "N#4": "0.86 -0.50 0.12", "Zn#5": "-0.12 0.07 0.07", "Ga#6": "-0.05 0.08 -0.02", "Ga#7": "-0.07 0.01 -0.02", "N#9": "0.02 -0.02 -0.05"}, "changes_of_bonds_with_those_moves": {"Be#1–N#4": 0.33, "Be#1–Zn#5": 1.02, "Be#1–Ga#6": -0.24, "Be#1–Ga#7": -0.19, "Be#1–Ga#8": -0.2}, "isotopes_in_r²SCAN": [{"change": "¹⁵N in place of ¹⁴N at N#4", "wavenumber_cm⁻¹": 439, "shift_cm⁻¹": -6.6}]}], "light_atoms_in_r²SCAN": [{"atom": "Be#1", "neighbours_Å": {"N#2": 1.652, "N#3": 1.654, "N#4": 1.748, "Zn#5": 2.227, "Ga#6": 2.267, "Ga#7": 2.271, "Ga#8": 2.614}, "principal_axes": [{"axis": "-0.51 -0.86 0.00", "force_constant_eV/Å²": 20.4, "own_wavenumber_cm⁻¹": 785, "quartiles_cm⁻¹": [600, 890, 890]}, {"axis": "-0.86 0.51 -0.01", "force_constant_eV/Å²": 14.0, "own_wavenumber_cm⁻¹": 650, "quartiles_cm⁻¹": [580, 650, 780]}, {"axis": "-0.01 0.01 1.00", "force_constant_eV/Å²": 7.78, "own_wavenumber_cm⁻¹": 484, "quartiles_cm⁻¹": [470, 470, 510]}]}], "bonds_by_method_Å": {"mean from Be#1 to N#2 and N#3": {"r²SCAN": 1.653, "HSE06": 1.656, "PBEsol": 1.663, "RPBE": 1.659}}, "host_crystal": {"primitive_cell_Å": ["3.1839 0.0000 0.0000", "-1.5920 2.7574 0.0000", "0.0000 0.0000 5.1846"], "supercell_matrices": {"72 sites": [[-2, 1, 1], [2, -1, 1], [3, 3, 1]]}}, "run_times": ["r²SCAN relaxation, force constants and local modes, in VASP, in the small cell (73 atoms): 8,143 s on 16 vCPUs (Intel Xeon).", "HSE06 relaxation and displacements, in VASP, in the small cell (73 atoms): 2,741 s on 32 vCPUs (Intel Xeon).", "PBEsol relaxation and displacements, in VASP, in the small cell (73 atoms): 627 s on 16 vCPUs (AMD EPYC).", "RPBE relaxation and displacements, in VASP, in the small cell (73 atoms): 566 s on 16 vCPUs (AMD EPYC).", "r²SCAN single point at another spin, in VASP, in the small cell (73 atoms): 209 s on 16 vCPUs (Intel Xeon)."]}